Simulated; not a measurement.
{"series": "Thermal ALD on RuAl(100) from RuH2(PF3)4", "what_changes": "the co-reactant", "about": "These values are gathered from the members' own records, and the series may have further members that aren't given here. A pair of members is compared in the methods that have both. The methods disagree on it if two put it in opposite orders, each by more than any stated margin, and it's otherwise too close to tell if one is within that margin. Signs are counted likewise. A percentage is null where the mean size is within the margin. Agreement between methods doesn't show that they're right.", "quantities": [{"quantity": "the width of the film's window of self-limited growth up to 400 °C, in K (25 for each temperature in it)", "methods_and_checks": ["Our own mean-field simulations of thermal ALD on one face of the film, every 25 °C from 50 to 650 °C, with rate constants from plane-wave DFT: rev-vdW-DF2's structures and vibrations, and each functional's single points. Doses are 10 Pa of the precursor for 2 s and 100 Pa of each co-reactant for 10 s. optB88-vdW is close kin to rev-vdW-DF2, and RPBE has no dispersion, which can give a molecule a false barrier to landing. The model has only the film's own surface and buries free carbon only where a quantity says so, so it can miss the decomposition that ends a real window. It assumes that by-products never return, so that an uphill cycle can run, that a dose of Si or B limits itself, and that just one layer of a compound film can react in a cycle, and mixes freely. It also assumes that H and a co-reactant's own species don't crowd the precursor's, though in DFT's layers they do. Many windows rest on that, so a note gives rev-vdW-DF2's value with shared crowding where it differs. Each cycle has its own list of steps, whose choice can change a carbon-bearing precursor's growth hundreds of times, and decide whether there is any. A full layer can jam, since a step's products need their whole size in it, which can give a false lack of growth. Growth can be very sensitive to those sizes: making one residue 7% smaller cut one cycle's a hundredfold, and giving fragments that differ only in H their own sizes, in place of one, moved some onsets by over 200 K, in several functionals alike. Growth counts as the film's where it's near its composition, the precursor doesn't go on depositing with its residues, and no one foreign solid stays favoured, with over one atom a nm² of its foreign elements on the face, through all the doses (in unlimited growth, the precursor's) of the last cycle, or of most of the last ones where they swing. One usually is after some dose, so a real film may be impure. Growth doesn't count as self-limited where a longer dose of the precursor, or of a co-reactant with Al or Zn, was found to raise the deposit steeply, to several layers. All four functionals put every checked deposition from a halide, a carbonyl or RuO4 too far uphill, by about half of its enthalpy's mean size, so a lack of growth, or etching, may be false even where they agree. This model missed our pass mark against published processes (70% of each outcome right, and temperatures within 50 K, better than guessing their median and 75% in order). So did an earlier version, whose cases guided its changes. It ran at its own doses, on flat faces, and is fitted to no case, but wasn't built blind to any. Growth counted, self-limited or not, at any temperature that the paper tried, unless one foreign solid stayed favoured. The figures are rev-vdW-DF2's. Its new cases are too few for a pass. Of 6 processes that grew the metal, it grew it in 3, but all of those are just old cases with one more dose. In 6 that grew an oxide or a nitride, it grew no metal, but nothing else either. For 7 precursors, its temperatures of decomposition were a mean 219 K from the published ones (42% of the absolute temperature; +162 K with its sign), or 120 K (23%; +40 K) if their carbon can become graphite, against 85 K for guessing their median. Many of the published ones are only upper bounds, and one is disputed. On the old cases, which are no test of the changes, it grew the metal in 19 of the 24 that did (RPBE in 4, and rev-vdW-DF2 in 2 if every adsorbate crowds every other), and wrongly in 3 of the 11 that didn't. It was off by 78 K (16%; +58 K) in 18 lowest reported temperatures of growth, against 47 K for guessing, and by 267 K (50%; +255 K) in 8 of decomposition, or 126 K (24%; +37 K) with graphite, against 86 K. Temperatures outside 50 to 650 °C count as those ends, and without graphite 9 of the 15 precursors didn't decompose below 650 °C. Most of the processes that grew the metal burn the ligands of Ru, Rh or Ir, and none confirms the model's growth from a chloride, or of a silicide or an aluminide. The model also missed our pass mark on published processes for Co, Cu, Ni, Pt, W and four nitrides, with no silicide or aluminide among them. They were listed beforehand, but the model was then changed after runs on closely related cycles, and a few weren't calculated. In rev-vdW-DF2 it grew the metal in 13 of 15 that did (7 if every adsorbate crowds every other, and 4 in RPBE), though two of those were only a Cu precursor's own decomposition. The count stayed at 13 until more of nitrogen's steps were added, which made it 14, but that came after these results had been seen, so the gain is no test. It grew the metal in just 2 of 12 more that had been set aside as poorer tests. It grew a conducting nitride in 2 of 10 that did, and only from 450 °C. Of 28 that gave an oxide, another nitride or nothing, it wrongly grew the conductor in 11 (4 with that crowding), and nothing in 14. With O₂ or O₃ as the only co-reactant, all 12 processes of Co, Cu, Ni and W really gave oxides, but it gave the metal in 7. It was off by a mean 122 K (23% of the absolute temperature; +89 K with its sign) in 11 lowest reported temperatures of growth, most of all on the nitrides, against 79 K for guessing their median. In 11 temperatures of decomposition, many only bounds and none on Cu or Ni, it was off by 264 K (51%; +264 K), or 135 K (26%; +84 K) with graphite, against 66 K. Those figures count as 650 °C the 2 that didn't grow below that, and the 7 that didn't decompose (1 with graphite)."], "members": [{"member": "Al(C2H5)3", "note": "Any metal from the precursor by itself grows at this compound face's rates, though it would soon cover the face, so such growth may be false. AlF or AlF3 leaves as fast as its vapour pressure in the model allows at 475 to 550 °C in r²SCAN+rVV10; 425 °C in optB88-vdW. That rate is an upper bound, and the pressure can be several powers of ten off, so any etching, onset or end of growth there is unsure.", "rev-vdW-DF2": 0.0, "r²SCAN+rVV10": 0.0, "optB88-vdW": 0.0, "RPBE": 0.0}, {"member": "Al(CH3)2Cl and then H2", "note": "Any metal from the precursor by itself grows at this compound face's rates, though it would soon cover the face, so such growth may be false. AlF3 leaves as fast as its vapour pressure in the model allows at 425 °C in optB88-vdW. That rate is an upper bound, and the pressure can be several powers of ten off, so any etching, onset or end of growth there is unsure.", "rev-vdW-DF2": 0.0, "r²SCAN+rVV10": 0.0, "optB88-vdW": 0.0, "RPBE": 0.0}, {"member": "Al(CH3)3", "note": "Any metal from the precursor by itself grows at this compound face's rates, though it would soon cover the face, so such growth may be false. AlF3 leaves as fast as its vapour pressure in the model allows at 425 °C in optB88-vdW. That rate is an upper bound, and the pressure can be several powers of ten off, so any etching, onset or end of growth there is unsure.", "rev-vdW-DF2": 0.0, "r²SCAN+rVV10": 0.0, "optB88-vdW": 0.0, "RPBE": 0.0}, {"member": "Al(CH3)3 and then H2", "note": "Any metal from the precursor by itself grows at this compound face's rates, though it would soon cover the face, so such growth may be false. AlF3 leaves as fast as its vapour pressure in the model allows at 425 °C in optB88-vdW. That rate is an upper bound, and the pressure can be several powers of ten off, so any etching, onset or end of growth there is unsure.", "rev-vdW-DF2": 0.0, "r²SCAN+rVV10": 0.0, "optB88-vdW": 0.0, "RPBE": 0.0}, {"member": "Al(CH3CH(CH2)CH3)3", "note": "Any metal from the precursor by itself grows at this compound face's rates, though it would soon cover the face, so such growth may be false. AlF or AlF3 leaves as fast as its vapour pressure in the model allows at 300 to 375 °C in rev-vdW-DF2; 425 to 550 °C in r²SCAN+rVV10; 275 to 375 and 425 °C in optB88-vdW. That rate is an upper bound, and the pressure can be several powers of ten off, so any etching, onset or end of growth there is unsure. In rev-vdW-DF2 at 375 to 400 °C a dose converts or removes nearly all of the main solid in the one layer within reach, so with a deeper reach it might go on.", "rev-vdW-DF2": 0.0, "r²SCAN+rVV10": 0.0, "optB88-vdW": 0.0, "RPBE": 0.0}, {"member": "Al(N(CH3)2)3 and then H2", "note": "Any metal from the precursor by itself grows at this compound face's rates, though it would soon cover the face, so such growth may be false. AlF3 leaves as fast as its vapour pressure in the model allows at 425 °C in optB88-vdW. That rate is an upper bound, and the pressure can be several powers of ten off, so any etching, onset or end of growth there is unsure.", "rev-vdW-DF2": 0.0, "r²SCAN+rVV10": 0.0, "optB88-vdW": 0.0, "RPBE": 0.0}, {"member": "AlCl3 and then H2", "note": "Any metal from the precursor by itself grows at this compound face's rates, though it would soon cover the face, so such growth may be false. AlF3 leaves as fast as its vapour pressure in the model allows at 425 °C in optB88-vdW. That rate is an upper bound, and the pressure can be several powers of ten off, so any etching, onset or end of growth there is unsure.", "rev-vdW-DF2": 0.0, "r²SCAN+rVV10": 0.0, "optB88-vdW": 0.0, "RPBE": 0.0}, {"member": "AlH(CH3)2", "note": "Any metal from the precursor by itself grows at this compound face's rates, though it would soon cover the face, so such growth may be false. AlF3 leaves as fast as its vapour pressure in the model allows at 425 °C in optB88-vdW. That rate is an upper bound, and the pressure can be several powers of ten off, so any etching, onset or end of growth there is unsure.", "rev-vdW-DF2": 0.0, "r²SCAN+rVV10": 0.0, "optB88-vdW": 0.0, "RPBE": 0.0}, {"member": "AlH3(N(CH3)3)", "note": "Any metal from the precursor by itself grows at this compound face's rates, though it would soon cover the face, so such growth may be false. No calculated solid limits how fast AlH3, AlH2F and AlHF2 can leave, so that volatility is assumed. AlF or AlF3 leaves as fast as its vapour pressure in the model allows at 275 to 375 °C in rev-vdW-DF2; 425 to 550 °C in r²SCAN+rVV10; 275 to 350 and 425 °C in optB88-vdW. That rate is an upper bound, and the pressure can be several powers of ten off, so any etching, onset or end of growth there is unsure. In rev-vdW-DF2 at 400 °C a dose converts or removes nearly all of the main solid in the one layer within reach, so with a deeper reach it might go on.", "rev-vdW-DF2": 0.0, "r²SCAN+rVV10": 0.0, "optB88-vdW": 0.0, "RPBE": 0.0}], "agreement": {"margin": 25.0, "all methods but RPBE": {"on_each_member's_sign": {"agree": 0, "disagree": 0, "too_close_to_tell": 9}, "on_each_pair's_order": {"agree": 0, "disagree": 0, "too_close_to_tell": 36}}, "all methods": {"on_each_member's_sign": {"agree": 0, "disagree": 0, "too_close_to_tell": 9}, "on_each_pair's_order": {"agree": 0, "disagree": 0, "too_close_to_tell": 36}}, "r²SCAN+rVV10 against rev-vdW-DF2": {"on_each_member's_sign": {"agree": 0, "disagree": 0, "too_close_to_tell": 9}, "on_each_pair's_order": {"agree": 0, "disagree": 0, "too_close_to_tell": 36}, "mean_difference": 0.0, "mean_absolute_difference_as_percent_of_the_mean_size": null, "mean_absolute_difference_in_changes_between_members_as_percent_of_their_mean_size": null}, "optB88-vdW against rev-vdW-DF2": {"on_each_member's_sign": {"agree": 0, "disagree": 0, "too_close_to_tell": 9}, "on_each_pair's_order": {"agree": 0, "disagree": 0, "too_close_to_tell": 36}, "mean_difference": 0.0, "mean_absolute_difference_as_percent_of_the_mean_size": null, "mean_absolute_difference_in_changes_between_members_as_percent_of_their_mean_size": null}, "RPBE against rev-vdW-DF2": {"on_each_member's_sign": {"agree": 0, "disagree": 0, "too_close_to_tell": 9}, "on_each_pair's_order": {"agree": 0, "disagree": 0, "too_close_to_tell": 36}, "mean_difference": 0.0, "mean_absolute_difference_as_percent_of_the_mean_size": null, "mean_absolute_difference_in_changes_between_members_as_percent_of_their_mean_size": null}}}]}